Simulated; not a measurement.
{"material": "R3m BaTiO₃(11-20) on Pmc2₁ ScAlN₂(110) [wurtzite (10-10)]", "family": "junctions of semiconductors and insulators", "design": {"substrate": "ScAlN2", "film": "BaTiO3 R3m", "fit": 1}, "method": "One abrupt interface between two stoichiometric slabs in vacuum, at 0 K, with the film strained to the substrate. Indices are on the axes of each space group's standard setting. Each crystal was relaxed beforehand in r²SCAN+rVV10 in VASP. The learned potential PET-MAD ranked its faces and endings, and with D3 chose the arrangement, and but for magnetic metals and some other magnets set the film's thinning and inner displacements and each slab's far face, which DFT holds as they are. r²SCAN+rVV10 in our DFT code (PAW, 480 eV, dipole correction) relaxed up to 6 Å on each side of the interface, and the same atoms of each slab alone, for up to three pairs of endings. The values are those of the pair with the highest work of separation less the cost of its two cuts, which is the potential's less what the bare slabs gain in DFT. Band edges are those of the unstrained bulk crystals in HSE06, plus any spin–orbit shift from r²SCAN in VASP, lined up by the atoms' potentials in each slab's middle, and followed to the interface along any field there.", "check_against_measurements": {"summary": "The valence offsets were compared with published measurements on 103 pairs, whatever face was measured, and the conduction offsets on 40, many of them derived from measured gaps. They were 0.91 and 0.93 eV off (root mean square). Half of the valence offsets were within 0.38 eV, but 19 missed by over 1 eV, and the worst by 3.9 eV. Sorted afterwards, those with a face that is said to be made neutral by a partly filled plane, or with a warning of a field, did no better than predicting no change, and those with a gap of over 6 eV were about 1.2 eV off. The work and the dipole are unchecked. About a fifth of the library was added after this comparison: most of its magnets, ordered alloys and semimetals, every crystal of over 24 atoms, and those with Pr, Nd or a noble gas.", "properties": {"valence offset": {"bar": "missed, with a mean error in a change of 0.92 eV, against a bar of 0.35 and 1.76 for predicting no change", "least_change_taken_as_resolved": "0.95 eV"}, "conduction offset": {"bar": "missed, with a mean error in a change of 0.70 eV, against a bar of 0.35 and 1.42 for predicting no change", "least_change_taken_as_resolved": "0.95 eV"}}}, "warnings": ["ScAlN₂ is a small ordered cell, which stands for a crystal whose mixed atoms are usually disordered. Its gap and band edges may differ from a random one's by a few tenths of an eV.", "Nothing tests how far the two crystals would react in time, or whether this interface could be grown. Other faces, endings or oxygen contents can give very different values."], "caution": "Some of these results are doubtful; see the notes after them.", "substrate": {"formula": "ScAlN2", "space_group": "Pmc2_1", "lattice_lengths_A": [3.322, 5.916, 4.934], "face": "(110)", "cells_in_the_ending": 1, "outer_planes_before_relaxing": "ScAlN₂, ScAlN₂ at 1.0 Å, ScAlN₂ at 3.0 Å", "on_the_relaxed_bare_face": "each element's outermost atom lies at a depth of 0.0 Å for Sc, 0.1 Å for N and 0.5 Å for Al", "hse06_gap_eV": 4.21, "r2scan_rvv10_gap_without_spin_orbit_coupling_eV": 3.37, "spin_orbit_coupling_included": false, "bare_ionisation_energy_eV": 5.17, "bare_electron_affinity_eV": 0.96}, "film": {"formula": "BaTiO3", "space_group": "R3m", "lattice_lengths_A": [5.654, 5.654, 6.944], "face": "(11-20)", "cells_in_the_ending": 1, "outer_planes_before_relaxing": "O, BaTiO at 1.4 Å, O₂ at 2.8 Å (the cut goes through a plane of O₂, and leaves it partly filled, with O)", "on_the_relaxed_bare_face": "each element's outermost atom lies at a depth of 0.0 Å for O, 1.0 Å for Ba and 1.3 Å for Ti", "note": "The lattice lengths are the unstrained crystal's, and the bare levels the strained film's.", "hse06_gap_eV": 3.67, "r2scan_rvv10_gap_without_spin_orbit_coupling_eV": 2.6, "spin_orbit_coupling_included": true, "bare_ionisation_energy_eV": 7.1, "bare_electron_affinity_eV": 3.44}, "fit": "3 cells of BaTiO₃(11-20) on 2 of ScAlN₂(110), with [2-201] along [1-10], in 66.9 Å² and 217 atoms; the film is strained by +0.5% and −2.1% in the plane and +0.5% along its normal", "values": {"valence_offset_eV": -1.89, "conduction_offset_eV": -2.44, "work_of_separation_J_per_m2": 1.64, "shortest_distance_across_A": 1.88, "interface_dipole_eV": 0.04, "alignment": "staggered (type II), with the lower conduction edge in BaTiO₃ and the higher valence edge in ScAlN₂"}, "standard_errors": {}, "definitions": {"valence_offset_eV": "The film's valence edge less the substrate's.", "conduction_offset_eV": "The film's conduction edge less the substrate's.", "work_of_separation_J_per_m2": "The energy to part the interface into two relaxed slabs, with the film still strained.", "shortest_distance_across_A": "The shortest distance between an atom of the substrate and one of the film.", "interface_dipole_eV": "How far joining raises the film's levels against the substrate's, from where a common vacuum level puts them."}, "search": ["the learned potential PET-MAD, with D3's dispersion, relaxed 32 placings, and has a work of separation of 1.70 J/m² for this one", "ScAlN₂ ends, before relaxing and in one cell of its face, in ScAlN₂, ScAlN₂ at 1.0 Å, ScAlN₂ at 3.0 Å", "BaTiO₃ ends, before relaxing and in one cell of its face, in O, BaTiO at 1.4 Å, O₂ at 2.8 Å (the cut goes through a plane of O₂, and leaves it partly filled, with O)", "ScAlN₂'s indices are on its ordered cell's axes, and its (110) is the (10-10) face of its parent wurtzite"], "other_endings": [], "bonding": "shortest distance across 1.88 Å (Ti–N, the film's atom first); contacts within 1.17 times their covalent radii and 0.7 Å of both atoms' shortest: Ti–N 1.5 per nm² at 1.88 Å, O–Al 1.5 per nm² at 1.88 Å, O–Sc 3.0 per nm² at 2.05–2.12 Å, Ba–N 1.5 per nm² at 2.94 Å", "structure": {"cell_A": [[0.0, 6.784, 0.0], [-9.868, 0.0, 0.0], [0.0, 0.0, 53.76]], "symbols": "N Sc Al N N Al Sc N N Sc Al N N Al Sc N N Sc Al N N Al Sc N N Sc Al N N Al Sc N N Sc Al N N Al Sc N N Sc Al N N Al Sc N N Sc Al N N Al Sc N N Sc Al N N Al Sc N N Sc Al N N Al Sc N N Sc Al N N Al Sc N N Sc Al N N Al Sc N N Sc Al N N Al Sc N N Sc Al N N Al Sc N N Sc Al N N Al Sc N O Ba Ti O O O Ba Ti O O O Ba Ti O O O Ba Ti O O O Ba Ti O O O Ba Ti O O O Ba Ti O O O Ba Ti O O O Ba Ti O O O Ba Ti O O O Ba Ti O O O Ba Ti O O O Ba Ti O O O Ba Ti O O O Ba Ti O O O Ba Ti O O O Ba Ti O O O Ba Ti O O O Ba Ti O O O Ba Ti O O O Ba Ti O O", "substrate_atoms": 112, "positions_from_the_learned_potential_A": [[-0.44, 4.73, 7.09], [-2.42, 4.68, 6.93], [-2.27, 1.22, 7.41], [-0.53, 1.12, 7.05], [-3.0, 6.41, 7.86], [-4.9, 6.36, 7.9], [-0.01, 2.88, 7.92], [-2.77, 2.9, 8.03], [-0.33, 6.38, 9.86], [-2.48, 6.29, 9.89], [-2.37, 2.87, 9.94], [-0.5, 2.75, 9.95], [-2.96, 1.3, 10.75], [-4.86, 1.21, 10.82], [-0.01, 4.52, 10.87], [-2.78, 4.48, 10.91], [-0.31, 1.23, 12.73], [-2.47, 1.18, 12.75], [-2.38, 4.5, 12.8], [-0.5, 4.39, 12.85], [-2.96, 2.95, 13.66], [-4.84, 2.85, 13.72], [-0.0, 6.16, 13.77], [-2.77, 6.12, 13.79], [-0.31, 2.85, 15.62], [-2.47, 2.81, 15.65], [-2.38, 6.12, 15.69], [-0.5, 6.02, 15.75], [-2.96, 4.58, 16.56], [-4.84, 4.47, 16.62], [-0.0, 1.0, 16.66], [-2.77, 0.96, 16.69], [-0.31, 4.48, 18.52], [-2.47, 4.44, 18.54], [-2.38, 0.96, 18.59], [-0.5, 0.86, 18.65], [-2.96, 6.2, 19.46], [-4.84, 6.1, 19.51], [-0.0, 2.63, 19.56], [-2.77, 2.59, 19.58], [-0.29, 6.09, 21.42], [-2.47, 6.06, 21.45], [-2.39, 2.6, 21.46], [-0.5, 2.5, 21.55], [-2.98, 1.06, 22.32], [-4.86, 0.95, 22.34], [-9.84, 4.25, 22.49], [-2.83, 4.19, 22.42], [-0.22, 0.91, 24.28], [-2.35, 0.95, 24.28], [-2.42, 4.33, 24.28], [-0.56, 4.12, 24.5], [-3.1, 2.76, 25.24], [-4.85, 2.59, 24.82], [-9.75, 5.85, 25.47], [-2.91, 5.97, 24.94], [-5.37, 4.73, 7.09], [-7.35, 4.68, 6.93], [-7.2, 1.22, 7.41], [-5.46, 1.12, 7.05], [-7.93, 6.41, 7.86], [-9.83, 6.36, 7.9], [-4.94, 2.88, 7.92], [-7.7, 2.9, 8.03], [-5.26, 6.38, 9.86], [-7.41, 6.29, 9.89], [-7.3, 2.87, 9.94], [-5.43, 2.75, 9.95], [-7.9, 1.3, 10.75], [-9.79, 1.21, 10.82], [-4.94, 4.52, 10.87], [-7.71, 4.48, 10.91], [-5.24, 1.23, 12.73], [-7.4, 1.18, 12.75], [-7.31, 4.5, 12.8], [-5.43, 4.39, 12.85], [-7.9, 2.95, 13.66], [-9.78, 2.85, 13.72], [-4.94, 6.16, 13.77], [-7.71, 6.12, 13.79], [-5.24, 2.85, 15.62], [-7.4, 2.81, 15.65], [-7.31, 6.12, 15.69], [-5.43, 6.02, 15.75], [-7.9, 4.58, 16.56], [-9.78, 4.47, 16.62], [-4.94, 1.0, 16.66], [-7.71, 0.96, 16.69], [-5.24, 4.48, 18.52], [-7.4, 4.44, 18.54], [-7.31, 0.96, 18.59], [-5.43, 0.86, 18.65], [-7.9, 6.2, 19.46], [-9.78, 6.1, 19.51], [-4.94, 2.63, 19.56], [-7.71, 2.59, 19.58], [-5.27, 6.12, 21.39], [-7.44, 6.06, 21.46], [-7.32, 2.59, 21.48], [-5.43, 2.53, 21.54], [-7.89, 1.06, 22.34], [-9.75, 0.94, 22.38], [-5.0, 4.32, 22.44], [-7.7, 4.18, 22.49], [-5.35, 0.99, 24.2], [-7.53, 0.97, 24.4], [-7.37, 4.21, 24.48], [-5.49, 4.22, 24.5], [-7.97, 2.72, 25.48], [-9.79, 2.53, 25.23], [-4.9, 6.08, 25.34], [-7.78, 5.89, 25.14], [-7.72, 4.62, 46.83], [-5.24, 4.64, 45.8], [-8.36, 5.63, 45.56], [-6.98, 0.22, 45.65], [-7.75, 4.68, 44.15], [-9.45, 0.21, 44.3], [-6.84, 0.13, 42.78], [-0.17, 1.22, 42.83], [-5.29, 4.64, 42.83], [-9.39, 0.14, 41.41], [-7.74, 4.67, 41.38], [-5.19, 4.65, 39.97], [-8.39, 5.77, 39.97], [-6.94, 0.12, 39.97], [-7.74, 4.67, 38.57], [-9.39, 0.14, 38.54], [-6.83, 0.12, 37.13], [-0.17, 1.25, 37.13], [-5.3, 4.64, 37.13], [-9.39, 0.14, 35.73], [-7.74, 4.67, 35.7], [-5.19, 4.65, 34.29], [-8.39, 5.77, 34.29], [-6.94, 0.12, 34.29], [-7.72, 4.63, 32.82], [-9.33, 0.09, 32.87], [-6.88, 0.13, 31.54], [-0.29, 1.37, 31.4], [-5.32, 4.65, 31.42], [-9.44, 0.08, 29.98], [-7.73, 4.67, 29.76], [-5.01, 4.54, 28.71], [-8.41, 6.02, 28.77], [-7.09, 0.44, 28.47], [-9.62, 5.53, 27.54], [-4.43, 0.09, 46.83], [-1.95, 0.12, 45.8], [-5.07, 1.11, 45.56], [-3.69, 2.48, 45.65], [-4.46, 0.16, 44.15], [-6.16, 2.47, 44.3], [-3.55, 2.39, 42.78], [-6.75, 3.48, 42.83], [-2.0, 0.11, 42.83], [-6.1, 2.4, 41.41], [-4.45, 0.14, 41.38], [-1.9, 0.12, 39.97], [-5.11, 1.25, 39.97], [-3.65, 2.38, 39.97], [-4.45, 0.14, 38.57], [-6.1, 2.4, 38.54], [-3.55, 2.39, 37.13], [-6.75, 3.51, 37.13], [-2.01, 0.12, 37.13], [-6.1, 2.4, 35.73], [-4.45, 0.14, 35.7], [-1.9, 0.12, 34.29], [-5.11, 1.25, 34.29], [-3.65, 2.38, 34.29], [-4.49, 0.16, 32.89], [-6.07, 2.4, 32.79], [-3.5, 2.4, 31.37], [-6.79, 3.46, 31.47], [-2.0, 0.15, 31.48], [-6.07, 2.44, 29.91], [-4.51, 0.13, 30.0], [-1.98, 6.72, 28.49], [-5.24, 1.05, 28.66], [-3.8, 2.21, 28.2], [-4.84, 6.72, 27.28], [-1.14, 2.36, 46.83], [-8.53, 2.38, 45.8], [-1.78, 3.37, 45.56], [-0.41, 4.74, 45.65], [-1.17, 2.42, 44.15], [-2.87, 4.74, 44.3], [-0.26, 4.65, 42.78], [-3.46, 5.74, 42.83], [-8.58, 2.37, 42.83], [-2.81, 4.67, 41.41], [-1.17, 2.4, 41.38], [-8.48, 2.39, 39.97], [-1.82, 3.51, 39.97], [-0.37, 4.64, 39.97], [-1.17, 2.4, 38.57], [-2.81, 4.67, 38.54], [-0.26, 4.65, 37.13], [-3.46, 5.77, 37.13], [-8.59, 2.38, 37.13], [-2.81, 4.67, 35.73], [-1.17, 2.4, 35.7], [-8.48, 2.39, 34.29], [-1.82, 3.51, 34.29], [-0.37, 4.64, 34.29], [-1.13, 2.41, 32.87], [-2.81, 4.66, 32.9], [-0.3, 4.67, 31.47], [-3.47, 5.75, 31.52], [-8.51, 2.39, 31.4], [-2.86, 4.74, 30.19], [-1.02, 2.31, 30.09], [-8.64, 2.61, 28.36], [-2.5, 2.93, 27.01], [-2.63, 4.58, 27.41], [-0.8, 2.16, 26.83]], "relaxed_positions_A": [[-0.44, 4.73, 7.09], [-2.42, 4.68, 6.93], [-2.27, 1.22, 7.41], [-0.53, 1.12, 7.05], [-3.0, 6.41, 7.86], [-4.9, 6.36, 7.9], [-0.01, 2.88, 7.92], [-2.77, 2.9, 8.03], [-0.33, 6.38, 9.86], [-2.48, 6.29, 9.89], [-2.37, 2.87, 9.94], [-0.5, 2.75, 9.95], [-2.96, 1.3, 10.75], [-4.86, 1.21, 10.82], [-0.01, 4.52, 10.87], [-2.78, 4.48, 10.91], [-0.31, 1.23, 12.73], [-2.47, 1.18, 12.75], [-2.38, 4.5, 12.8], [-0.5, 4.39, 12.85], [-2.96, 2.95, 13.66], [-4.84, 2.85, 13.72], [-0.0, 6.16, 13.77], [-2.77, 6.12, 13.79], [-0.31, 2.85, 15.62], [-2.47, 2.81, 15.65], [-2.38, 6.12, 15.69], [-0.5, 6.02, 15.75], [-2.96, 4.58, 16.56], [-4.84, 4.47, 16.62], [-0.0, 1.0, 16.66], [-2.77, 0.96, 16.69], [-0.31, 4.48, 18.52], [-2.47, 4.44, 18.54], [-2.38, 0.96, 18.59], [-0.5, 0.86, 18.65], [-2.96, 6.2, 19.46], [-4.84, 6.1, 19.51], [-0.0, 2.63, 19.56], [-2.77, 2.59, 19.58], [-0.3, 6.08, 21.42], [-2.47, 6.06, 21.45], [-2.38, 2.6, 21.46], [-0.49, 2.5, 21.55], [-2.97, 1.06, 22.32], [-4.85, 0.94, 22.34], [-9.84, 4.25, 22.5], [-2.83, 4.19, 22.43], [-0.22, 0.9, 24.28], [-2.35, 0.96, 24.28], [-2.41, 4.33, 24.29], [-0.56, 4.11, 24.51], [-3.09, 2.76, 25.25], [-4.85, 2.59, 24.83], [-9.75, 5.85, 25.46], [-2.89, 5.97, 24.96], [-5.37, 4.73, 7.09], [-7.35, 4.68, 6.93], [-7.2, 1.22, 7.41], [-5.46, 1.12, 7.05], [-7.93, 6.41, 7.86], [-9.83, 6.36, 7.9], [-4.94, 2.88, 7.92], [-7.7, 2.9, 8.03], [-5.26, 6.38, 9.86], [-7.41, 6.29, 9.89], [-7.3, 2.87, 9.94], [-5.43, 2.75, 9.95], [-7.9, 1.3, 10.75], [-9.79, 1.21, 10.82], [-4.94, 4.52, 10.87], [-7.71, 4.48, 10.91], [-5.24, 1.23, 12.73], [-7.4, 1.18, 12.75], [-7.31, 4.5, 12.8], [-5.43, 4.39, 12.85], [-7.9, 2.95, 13.66], [-9.78, 2.85, 13.72], [-4.94, 6.16, 13.77], [-7.71, 6.12, 13.79], [-5.24, 2.85, 15.62], [-7.4, 2.81, 15.65], [-7.31, 6.12, 15.69], [-5.43, 6.02, 15.75], [-7.9, 4.58, 16.56], [-9.78, 4.47, 16.62], [-4.94, 1.0, 16.66], [-7.71, 0.96, 16.69], [-5.24, 4.48, 18.52], [-7.4, 4.44, 18.54], [-7.31, 0.96, 18.59], [-5.43, 0.86, 18.65], [-7.9, 6.2, 19.46], [-9.78, 6.1, 19.51], [-4.94, 2.63, 19.56], [-7.71, 2.59, 19.58], [-5.27, 6.12, 21.39], [-7.45, 6.06, 21.46], [-7.31, 2.59, 21.48], [-5.42, 2.53, 21.54], [-7.88, 1.05, 22.34], [-9.74, 0.93, 22.38], [-5.0, 4.32, 22.44], [-7.71, 4.18, 22.5], [-5.34, 0.98, 24.2], [-7.52, 0.96, 24.4], [-7.36, 4.21, 24.47], [-5.48, 4.22, 24.5], [-7.96, 2.72, 25.49], [-9.78, 2.52, 25.24], [-4.89, 6.07, 25.34], [-7.78, 5.88, 25.16], [-7.73, 4.62, 46.82], [-5.25, 4.64, 45.8], [-8.37, 5.63, 45.56], [-6.99, 0.22, 45.65], [-7.76, 4.69, 44.15], [-9.46, 0.22, 44.29], [-6.85, 0.13, 42.78], [-0.18, 1.22, 42.83], [-5.3, 4.64, 42.82], [-9.4, 0.15, 41.4], [-7.75, 4.67, 41.38], [-5.2, 4.65, 39.97], [-8.41, 5.77, 39.97], [-6.95, 0.12, 39.97], [-7.75, 4.67, 38.56], [-9.4, 0.15, 38.54], [-6.84, 0.13, 37.13], [-0.18, 1.25, 37.13], [-5.31, 4.65, 37.13], [-9.4, 0.15, 35.72], [-7.75, 4.67, 35.7], [-5.2, 4.65, 34.29], [-8.41, 5.77, 34.29], [-6.95, 0.12, 34.29], [-7.74, 4.64, 32.84], [-9.34, 0.09, 32.89], [-6.89, 0.13, 31.53], [-0.29, 1.36, 31.4], [-5.33, 4.65, 31.43], [-9.45, 0.08, 29.99], [-7.74, 4.67, 29.77], [-5.01, 4.52, 28.69], [-8.41, 6.02, 28.77], [-7.1, 0.45, 28.5], [-9.63, 5.52, 27.55], [-4.44, 0.1, 46.82], [-1.96, 0.12, 45.8], [-5.08, 1.11, 45.56], [-3.71, 2.48, 45.65], [-4.47, 0.17, 44.15], [-6.17, 2.48, 44.29], [-3.56, 2.39, 42.78], [-6.76, 3.48, 42.83], [-2.01, 0.12, 42.82], [-6.11, 2.41, 41.4], [-4.47, 0.15, 41.38], [-1.91, 0.13, 39.97], [-5.12, 1.25, 39.97], [-3.67, 2.39, 39.97], [-4.46, 0.15, 38.56], [-6.11, 2.41, 38.54], [-3.56, 2.39, 37.13], [-6.76, 3.51, 37.13], [-2.02, 0.12, 37.13], [-6.11, 2.41, 35.72], [-4.47, 0.15, 35.7], [-1.91, 0.13, 34.29], [-5.12, 1.25, 34.29], [-3.67, 2.39, 34.29], [-4.5, 0.16, 32.9], [-6.08, 2.4, 32.8], [-3.5, 2.4, 31.36], [-6.79, 3.45, 31.46], [-2.0, 0.15, 31.49], [-6.08, 2.43, 29.94], [-4.51, 0.11, 30.02], [-1.98, 6.7, 28.48], [-5.24, 1.03, 28.66], [-3.81, 2.19, 28.21], [-4.84, 6.69, 27.3], [-1.15, 2.36, 46.82], [-8.54, 2.38, 45.8], [-1.79, 3.37, 45.56], [-0.42, 4.74, 45.65], [-1.18, 2.43, 44.15], [-2.88, 4.74, 44.29], [-0.28, 4.65, 42.78], [-3.47, 5.75, 42.83], [-8.59, 2.38, 42.82], [-2.82, 4.67, 41.4], [-1.18, 2.41, 41.38], [-8.49, 2.39, 39.97], [-1.83, 3.51, 39.97], [-0.38, 4.65, 39.97], [-1.18, 2.41, 38.56], [-2.82, 4.67, 38.54], [-0.27, 4.65, 37.13], [-3.47, 5.77, 37.13], [-8.6, 2.39, 37.13], [-2.82, 4.67, 35.72], [-1.18, 2.41, 35.7], [-8.49, 2.39, 34.29], [-1.83, 3.51, 34.29], [-0.38, 4.65, 34.29], [-1.14, 2.41, 32.88], [-2.82, 4.66, 32.91], [-0.31, 4.66, 31.46], [-3.48, 5.75, 31.51], [-8.52, 2.38, 31.42], [-2.86, 4.73, 30.21], [-1.03, 2.32, 30.1], [-8.65, 2.62, 28.35], [-2.5, 2.91, 27.02], [-2.65, 4.56, 27.43], [-0.8, 2.13, 26.84]], "largest_force_eV_per_A": 0.048}, "notes_on_the_results": {"warnings": ["BaTiO₃'s bare levels, and so the dipole, are those of its partly filled plane, and may be far from a real surface's. So may the line-up, where the crystals hardly bond.", "The joined cell has rearranged, moving an atom of O in BaTiO₃ by 2.6 Å, and another search could end elsewhere."]}, "run_times": ["structure search with the learned potential PET-MAD and D3 (217 atoms): 641 s on 16 vCPUs (AMD EPYC).", "r²SCAN+rVV10 potentials and edges of a bulk crystal in our DFT code, 2 runs (5 to 8 atoms): 4 to 8 s each on 16 vCPUs (AMD EPYC, Intel Xeon).", "HSE06 band edges of a bulk crystal in our DFT code, 2 runs (5 to 8 atoms): 5 to 6 s each on 16 vCPUs (AMD EPYC).", "r²SCAN+rVV10 relaxation of a slab in our DFT code, 3 runs (105 to 217 atoms): 81 to 667 s each on 16 vCPUs (AMD EPYC, Intel Xeon).", "r²SCAN+rVV10 single point of a slab in our DFT code, 3 runs (105 to 217 atoms): 39 to 217 s each on 16 vCPUs (AMD EPYC, Intel Xeon)."]}